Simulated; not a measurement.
{"formula": "Mg3AlSb3", "space_group": "Pnma", "property": "effective masses", "method": {"name": "r²SCAN without spin–orbit coupling or phonons, as the bare bands' conductivity masses, averaged over each edge's carriers at 300 K", "program": "The DFT code and BoltzTraP2 26.3.1", "known_error": "In our tests against HSE06 with spin–orbit coupling, r²SCAN's mean masses were 8% off for the electrons of 12 semiconductors and 13% off for the holes of nine, which were mostly too light."}, "notes": ["A carrier's mass is the harmonic mean over directions.", "The distance to the next band is the least at one k-point, among the states within 0.1 eV of the edge.", "Spin–orbit coupling on its heavy atoms can change the masses markedly.", "Coordinates of k are in the reciprocal axes of the conventional cell."], "caution": "The crystal's structure or ground state is in some doubt; see the notes after the results.", "structure": {"cell": {"a": 11.888, "b": 4.241, "c": 13.868}, "sites": [["Mg", "4c", 0.0563, 0.25, 0.1028], ["Mg", "4c", 0.2605, 0.25, 0.2839], ["Mg", "4c", 0.3363, 0.25, 0.0033], ["Al", "4c", 0.0621, 0.25, 0.7044], ["Sb", "4c", 0.0446, 0.25, 0.3692], ["Sb", "4c", 0.116, 0.25, 0.8931], ["Sb", "4c", 0.2686, 0.25, 0.6259]], "relaxed_in": "r²SCAN", "starting_structure": "a guess, made by putting other elements into another crystal's structure, and relaxing or resizing it with learned potentials"}, "values": {"electron_mass_mₑ": 0.42, "electron_masses_by_direction_mₑ": {"along a": 0.3, "along b": 0.42, "along c": 0.66}, "electron_density_of_states_mass_mₑ": 0.76, "effective_density_of_conduction_states_at_300_K_per_cm3": 1.7e+19, "conduction_bottom_at": "zone-boundary point k = (0, 0.5, 0.5)", "distance_to_the_next_conduction_band_eV": 0.0, "hole_mass_mₑ": 0.33, "hole_masses_by_direction_mₑ": {"along b": 0.13, "along c": 1.0, "along a": 1.6}, "hole_density_of_states_mass_mₑ": 0.58, "effective_density_of_valence_states_at_300_K_per_cm3": 1.1e+19, "valence_top_at": "Γ", "distance_to_the_next_valence_band_eV": 0.04}, "ground_state": {"method": "r²SCAN", "program": "dft", "energy_above_hull_meV_per_atom": 104, "magnetic_order": "none"}, "notes_on_the_results": {"notes": ["Two bands meet at the conduction bottom, to within 5 meV.", "The remaining notes are on the crystal's structure and ground state.", "The ground state's band edges weren't searched for again with spin–orbit coupling, so its gap with that may be too wide.", "In r²SCAN, a gap as narrow as this crystal's is often half the real one, or less."]}, "run_times": {"this_property": ["r²SCAN single point with band energies, 6 runs (28 atoms, 40 k-points): from 11 s (bands at 24 k-points) to 56 s (bands at 320 k-points) on 16 vCPUs (AMD EPYC), summing to 4.0 min.", "BoltzTraP2, band interpolation and Boltzmann transport (28 atoms, 10 bands, 619 irreducible k-points): 10 s on 4 vCPUs (AMD EPYC).", "Together these used 64 vCPU-minutes."]}}